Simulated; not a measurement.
{"formula": "Ti3Fe3Ge2Si", "space_group": "P-62m", "property": "magnetocrystalline anisotropy and orbital moments", "method": {"name": "r²SCAN with spin–orbit coupling, in the projected form, by second variation, summed by tetrahedra, without the spins' canting", "program": "dft", "known_error": "On 20 ferromagnetic metals in our tests, given their measured structures and orders, it had the measured easy direction for 16 and the anisotropy constant within a factor of two for 10, but another order can reverse its sign. r²SCAN has no unique form for spins that can tilt. On 60 random magnets with small cells, in the DFT code but with smearing, older PAW data and coarser k-meshes, the spin–orbit part in its multicollinear form, which we trust less, differed from the projected form's by a median of 21%, and had the other sign for 6."}, "notes": ["The anisotropy is for 0 K, and includes the dipolar energy. We haven't tested the orbital moments against measurements.", "The remaining notes are on the crystal's structure and ground state.", "r²SCAN can give a metal moments that are too large, or that the real one lacks, and can choose the wrong order."], "caution": "The crystal's structure or ground state is in some doubt; see the notes after the results.", "structure": {"cell": {"a": 6.494, "c": 3.376}, "sites": [["Ti", "3f", 0.4037, 0, 0], ["Fe", "3g", 0.751, 0, 0.5], ["Ge", "2d", "1/3", "2/3", 0.5], ["Si", "1a", 0, 0, 0]], "relaxed_in": "r²SCAN", "starting_structure": "a guess, made by putting other elements into another crystal's structure, and relaxing or resizing it with learned potentials"}, "values": {"anisotropy_constant_MJ_per_m3": 0.11, "anisotropy_energy_meV_per_magnetic_atom": 0.029, "easy_axis": "a", "hard_axis": "c", "direction_is_clear_of_the_k_point_error": true, "orbital_moments_μB": {"spins along a": {"Ti": -0.008, "Fe": 0.045, "Si": -0.002}, "spins along [120]": {"Ti": 0.0, "Fe": 0.043, "Si": 0.0}}}, "ground_state": {"method": "r²SCAN", "program": "dft", "energy_above_hull_meV_per_atom": 0, "magnetic_order": "antiferromagnetic"}, "notes_on_the_results": {"notes": ["In the calculated order, spins are opposed in 2/3 of the Fe–Fe pairs at 2.80 Å and in none at 3.38 Å. The real crystal's pattern can be another.", "Spin–orbit coupling is added to the collinear state by second variation. In r²SCAN the spin moments within atomic spheres are Ti ±0.10 and ±0.03; Fe ±2.12 and ±1.97 μB.", "The easiest direction is a. Spins along [120] cost 0.0289 meV per magnetic atom more, and along c, the hardest, 0.0710. The barrier between the first two is K = 0.113 MJ/m³, to within about 0.009 from the k-points and how they are summed. The order has less symmetry than the crystal, and this is for the domain whose spins are reversed by the shortest step along [110] and kept by that along a.", "In meV per magnetic atom, the energy along [120] less that along a is made of +0.053 from spin–orbit coupling in second variation with smearing, +0.004 from removing the smearing and −0.029 from the dipolar fields between the atoms (without a sample's shape). Half the change in each element's spin–orbit energy is Ti +0.002, Fe +0.040, Ge +0.009, Si +0.002. That splits what two elements cause together equally between them, and would add up to the first part if second order were exact.", "Orbital moments are means over a site's atoms, projected on orthogonalised (Löwdin) atomic orbitals, in second variation, and positive where parallel to the atom's spin.", "The dipolar part is summed over the spin density of the run without spin–orbit coupling. It leaves out each atom's field on itself, taking an atom to be all the points that lie nearest to it. With touching spheres as the atoms, it would be −0.028 meV per magnetic atom, in place of −0.029.", "In its projected form, r²SCAN sees the spin density only along the direction that is being tested, so a tilt of the spins away from that direction has no exchange field. Symmetry lets the spins cant when they lie along some of these directions. The projected form leaves out the energy of that canting, which can exceed the whole anisotropy, and reverse its sign.", "The finest k-mesh has 1,296 points. The directions' energies are summed on it by tetrahedra, which have no smearing but converge more slowly with the k-mesh. The density, the spin and orbital moments and the elements' shares have a Gaussian smearing of 0.1 eV. The PAW data and the cutoff, of 561 eV, are the defaults of the DFT code.", "The remaining notes are on the crystal's structure and ground state.", "In its magnetic order, a distortion strains the crystal by up to 0.4% and shifts atoms by up to 0.01 Å, which is averaged out in the structure that is given."]}, "run_times": {"this_property": ["r²SCAN single point (18 atoms, 162 k-points, spin-polarised): 19 s on 8 vCPUs (AMD EPYC).", "NumPy and SciPy, dipolar sum over the spin density: 3 s on 8 vCPUs (AMD EPYC).", "r²SCAN single point with force-theorem magnetic anisotropy, continued from the converged state (18 atoms, 162 k-points, 1,296-point k-mesh for the non-self-consistent bands, spin-polarised): 5.7 min on 8 vCPUs (AMD EPYC).", "Together these used 49 vCPU-minutes."]}}